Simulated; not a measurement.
{"material": "P6₃/mmc Ta₃AlC₂(0001) on P6₃/mmc WS₂(0001)", "family": "metals on semiconductors and insulators", "design": {"substrate": "WS2", "film": "Ta3AlC2", "fit": 1}, "method": "One abrupt interface between two stoichiometric slabs in vacuum, at 0 K, with the film strained to the substrate. Indices are on the axes of each space group's standard setting. Each crystal was relaxed beforehand in r²SCAN+rVV10 in VASP. The learned potential PET-MAD ranked its faces and endings, and with D3 chose the arrangement, and but for magnetic metals and some other magnets set the film's thinning and inner displacements and each slab's far face, which DFT holds as they are. r²SCAN+rVV10 in our DFT code (PAW, 480 eV, dipole correction) relaxed up to 6 Å on each side of the interface, and the same atoms of each slab alone, for up to three pairs of endings. The values are those of the pair with the highest work of separation less the cost of its two cuts, which is the potential's less what the bare slabs gain in DFT. Band edges are those of the unstrained bulk crystals in HSE06, plus any spin–orbit shift from r²SCAN in VASP, lined up by the atoms' potentials in each slab's middle, and followed to the interface along any field there.", "check_against_measurements": {"summary": "The barriers were compared with published measurements on 249 pairs, whatever face was measured and with a pair's two barriers related by its measured gap, and were 0.45 eV off for electrons and 0.53 for holes (root mean square), with the largest misses on wide gaps. Their differences between two substrates under one metal beat predicting none, though for electrons only narrowly without the gaps of over 5 eV, but those between two metals on one substrate didn't: they were 0.44 eV off against 0.38, though 70% of those measured at 0.2 eV or more had the right sign. The works were compared with those of 62 pairs, mostly from liquid drops on ceramics or glass and then raised by 28% (the median by which the solid metals' calculated surface energies exceed their liquids' measured surface tensions), and were 0.76 J/m² too high on average, most of all on nitrides, SiC and diamond, and their differences were worse than predicting none (1.04 against 0.54 J/m²). The dipole is unchecked. Where two metals' barriers were calculated to differ by 0.65 eV or more, the measured difference was typically a third of that, so a ranking of metals is the calculation's, and may not hold in real contacts. The 25 electron barriers that were calculated at 0.6 eV or less, with 1.5 eV or more for holes, were 0.5 eV too low on average. About a fifth of the library was added after this comparison: most of its magnets, ordered alloys and semimetals, every crystal of over 24 atoms, and those with Pr, Nd or a noble gas. Eleven electron barriers with those metals, seven of them Cr's, were then 0.77 eV off, or 0.43 without Cr on BN, which was 2.2 eV too low. Three more were stopped unfinished.", "properties": {"electron barrier": {"bar": "missed, with an error in a change of substrate of 0.63 eV, against a bar of 0.40 and 1.31 for predicting no change", "least_change_taken_as_resolved": "0.65 eV"}, "hole barrier": {"bar": "missed, with an error in a change of substrate of 0.80 eV, against a bar of 0.40 and 1.71 for predicting no change", "least_change_taken_as_resolved": "0.8 eV"}}, "failed": {"a barrier's change between two metals on one substrate": "an error of 0.44 eV, against a bar of 0.40 and 0.38 for predicting no change", "work of separation": "an error in a change of 1.04 J/m², against a bar of 0.45 and 0.54 for predicting no change"}}, "known_limit": "Against measurements of liquid metals on crystals with a gap, this method's works of separation did worse than predicting no change. They are those of ideal, clean faces, and can be many times the measured ones, above all on diamond, SiC and nitrides.", "warnings": ["Nothing tests how far the two crystals would react in time, or whether this interface could be grown. Other faces, endings or oxygen contents can give very different values."], "caution": "Some of these results are doubtful; see the notes after them.", "substrate": {"formula": "WS2", "space_group": "P6_3/mmc", "lattice_lengths_A": [3.167, 3.167, 12.419], "face": "(0001)", "cells_in_the_ending": 1, "outer_planes_before_relaxing": "S, W at 1.6 Å", "on_the_relaxed_bare_face": "each element's outermost atom lies at a depth of 0.0 Å for S and 1.6 Å for W", "hse06_gap_eV": 1.5, "r2scan_rvv10_gap_without_spin_orbit_coupling_eV": 1.11, "spin_orbit_coupling_included": true, "bare_ionisation_energy_eV": 5.45, "bare_electron_affinity_eV": 3.95}, "film": {"formula": "Ta3AlC2", "space_group": "P6_3/mmc", "lattice_lengths_A": [3.081, 3.081, 19.154], "face": "(0001)", "cells_in_the_ending": 1, "outer_planes_before_relaxing": "Ta, C at 1.3 Å, Ta at 2.6 Å", "on_the_relaxed_bare_face": "each element's outermost atom lies at a depth of 0.0 Å for Ta, 1.1 Å for C and 7.1 Å for Al", "note": "The lattice lengths are the unstrained crystal's, and the bare levels the strained film's.", "bare_work_function_eV": 5.04}, "fit": "1 cell of Ta₃AlC₂(0001) on 1 of WS₂(0001), with [1-210] along [11-20], in 8.7 Å² and 24 atoms; the film is strained by +2.8% and +2.8% in the plane and −2.6% along its normal", "values": {"electron_barrier_eV": 0.69, "hole_barrier_eV": 0.82, "work_of_separation_J_per_m2": 2.22, "shortest_distance_across_A": 2.51, "interface_dipole_eV": 0.4}, "standard_errors": {}, "definitions": {"electron_barrier_eV": "The substrate's conduction edge less the Fermi level.", "hole_barrier_eV": "The Fermi level less the substrate's valence edge.", "work_of_separation_J_per_m2": "The energy to part the interface into two relaxed slabs, with the film still strained.", "shortest_distance_across_A": "The shortest distance between an atom of the substrate and one of the film.", "interface_dipole_eV": "How far joining raises the film's levels against the substrate's, from where a common vacuum level puts them."}, "search": ["the learned potential PET-MAD, with D3's dispersion, relaxed 32 placings of 2 pairs of endings, and has a work of separation of 2.56 J/m² for this one", "WS₂ ends, before relaxing and in one cell of its face, in S, W at 1.6 Å", "Ta₃AlC₂ ends, before relaxing and in one cell of its face, in Ta, C at 1.3 Å, Ta at 2.6 Å"], "other_endings": ["in the same DFT with Ta₃AlC₂ ending in Al, Ta at 2.2 Å, which ranks 1.27 J/m² behind: electron barrier 0.59 eV, hole barrier 0.91 eV, dipole −0.30 eV and work of separation 0.98 J/m², with a bare work function of 4.25 eV for Ta₃AlC₂ and Al–S nearest across (its joined cell's furthest atom, of S, moved 1.81 Å; less sure, for a rearranged joined cell and a rearranged bare slab)"], "bonding": "shortest distance across 2.51 Å (Ta–S, the film's atom first); contacts within 1.17 times their covalent radii and 0.7 Å of both atoms' shortest: Ta–S 11.5 per nm² at 2.51 Å", "structure": {"cell_A": [[3.167, 0.0, 0.0], [-1.584, 2.743, 0.0], [0.0, 0.0, 53.76]], "symbols": "S W S S W S S W S S W S Al Ta C Ta C Ta Al Ta C Ta C Ta", "substrate_atoms": 12, "positions_from_the_learned_potential_A": [[1.58, 0.91, 6.61], [-0.0, 1.83, 8.17], [1.58, 0.91, 9.74], [-0.0, 1.83, 12.79], [1.58, 0.91, 14.35], [-0.0, 1.83, 15.91], [1.58, 0.91, 19.0], [-0.0, 1.83, 20.56], [1.58, 0.91, 22.12], [0.01, 0.01, 25.12], [0.01, 1.84, 26.68], [0.01, 0.01, 28.27], [0.02, 1.84, 47.15], [0.01, 0.01, 44.99], [1.59, 0.93, 43.8], [0.01, 1.84, 42.51], [0.01, 0.02, 41.23], [1.59, 0.93, 40.03], [0.01, 1.85, 37.85], [1.59, 0.93, 35.67], [0.01, 0.01, 34.49], [0.01, 1.84, 33.19], [1.59, 0.93, 31.9], [0.01, 0.02, 30.74]], "relaxed_positions_A": [[1.58, 0.91, 6.61], [-0.0, 1.83, 8.17], [1.58, 0.91, 9.74], [0.0, 1.83, 12.79], [1.58, 0.91, 14.35], [0.0, 1.83, 15.91], [1.58, 0.91, 19.0], [0.0, 1.83, 20.56], [1.58, 0.91, 22.12], [0.02, 0.01, 25.15], [0.02, 1.84, 26.71], [0.02, 0.01, 28.3], [-0.02, 1.87, 47.25], [-0.03, 0.03, 45.1], [1.56, 0.95, 43.91], [-0.02, 1.86, 42.62], [-0.02, 0.04, 41.33], [1.56, 0.95, 40.14], [-0.02, 1.87, 37.95], [1.56, 0.95, 35.77], [0.0, 0.02, 34.57], [0.01, 1.84, 33.26], [1.59, 0.93, 31.97], [0.03, 0.01, 30.8]], "largest_force_eV_per_A": 0.047}, "notes_on_the_results": {"warnings": ["The joined cell has rearranged, moving an atom of S in WS₂ by 1.8 Å, and another search could end elsewhere.", "Alone, the slab of WS₂ has rearranged, moving an atom of W by 1.8 Å, much as in the joined cell. Its bare levels are that slab's, and the work is measured against it."]}, "run_times": ["structure search with the learned potential PET-MAD and D3 (24 atoms): 65 s on 16 vCPUs (AMD EPYC).", "r²SCAN+rVV10 potentials and edges of a bulk crystal in our DFT code (6 atoms): 7 s on 16 vCPUs (AMD EPYC).", "HSE06 band edges of a bulk crystal in our DFT code (6 atoms): 10 s on 16 vCPUs (AMD EPYC).", "r²SCAN+rVV10 relaxation of a slab in our DFT code, 5 runs (12 to 24 atoms): 32 to 84 s each on 16 vCPUs (Intel Xeon).", "r²SCAN+rVV10 single point of a slab in our DFT code, 5 runs (12 to 24 atoms): 14 to 108 s each on 16 vCPUs (Intel Xeon)."]}